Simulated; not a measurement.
{"title": "The binding of As–C pairs in NiSi", "host": {"structure": "MnP type", "space_group": "Pnma (62)", "sites_in_the_supercell": 96, "its_shortest_side_Å": 11.1}, "method": "Plane-wave PAW DFT in VASP 6.6.1, at 0 K and with no zero-point energy, in one periodic supercell of the ideal crystal. The learned potential PET-MAD proposed starts, and r²SCAN relaxed them. PBEsol and RPBE are single points on those structures, scaled to each one's own volume, and might themselves prefer others. All three share r²SCAN's corrections for a denser k-mesh and for elastic images. Relaxations were at a fixed lattice, at 420 eV on a 3×3×3 Γ-centred mesh. The pairs' began shaken, and any symmetry that they nearly ended with was then made exact. The guests' values are from final single points at 500 eV, on a 4×4×4 shifted mesh, with Gaussian smearing of 0.2 eV extrapolated to none. The denser mesh is 6×6×6 shifted, with r²SCAN's density held, so VASP warns of its stress and forces, which aren't used. The ratios of the host's axes are r²SCAN's in our DFT code, another code. The potential relaxed 29 placings of the pair, and r²SCAN 5 of those: the nearest few, and the potential's lowest. So a lower form, or a bound one further apart, can have been missed. Of the forms that the potential's lowest led to, 1 lay over 0.12 eV above r²SCAN's lowest at the relaxations' settings, and went no further. Sites are compared without the correction for images, in the limit where the host is rich in Si, and another composition can favour another site. No run with a guest had spin.", "definitions": "A binding energy is the total energy of the two lone guests' cells, less that of the pair's cell and the perfect one, so it's positive where they attract. It's corrected for each cell's elastic energy with its periodic images, by point dipoles in an anisotropic continuum, from r²SCAN's stresses and stiffness in all three methods. Each guest is on the site that r²SCAN found lowest for it alone, of those listed as tried, and may shift in a pair. Only the lowest place of each sort is given, and another, such as a second kind of void, can lie within 0.03 eV. The host lacks only the atoms that the guests replace. No further vacancy, antisite or third guest takes part, and nothing precipitates, though any of those may lie far lower. Spins are collinear, with no spin–orbit coupling. A relaxation volume is that by which the free crystal would swell, and a moment is that in the atom's own sphere. A guest's neighbours are the host's atoms up to 0.35 Å beyond its nearest. A lone guest's offset of under 0.1 Å from its site may only be left from a shaken start.", "lab_check": "Pairs in compounds haven't been checked against measurements.", "known_errors": "The cell's size is probably the largest error. Going from 108 to 256 atoms moved r²SCAN's binding energy of the closest pair by 0.004 eV (2%) for Al–Al in Cu and 0.005 (10%) for Cu–Cu in Al, but by 0.08 (48%) for Ti–O in Al, whose greatest fell by 0.06 (60%). So one of under about 0.1 eV may be the cell's, even where the methods agree. Relaxing at the coarser settings can leave 0.02 eV, which is 20% of a weak binding of 0.1 eV. In five cases, denser meshes moved r²SCAN's by up to 0.024 eV (at most 14% of a case's largest), and the other two methods', with the shared correction, by up to 0.04 (at most 42%). In two, a higher cutoff with harder datasets moved them by up to 0.008 eV (5%). Those tests moved a lone guest's relaxation volume by up to 1.3 Å³ (20%). A harder search with the same potential, from another seed, found no lower pair in 6 of 6 cases. All these tests were in Al or Cu, but for one of the self-consistent mesh in Mo. Halving the smearing moves a binding energy by 0.005 eV on average (5% of a weak one), and by up to 0.025. No second code has repeated these values.", "host's_volume_per_atom_Å³": {"r²SCAN": 11.9, "PBEsol": 11.84, "RPBE": 12.47}, "lone_guests_in_r²SCAN": {"As": {"site": "in place of Si", "other_sites_tried_eV_above_it": {"in place of Ni": 2.45, "started between the sites, but a host atom then left its own site": 3.16}, "neighbours_Å": "1 Ni at 2.29, 2 Ni at 2.34, 1 Ni at 2.39, 2 Ni at 2.41", "off_its_site_Å": 0.02, "Bader_charge": -0.12, "relaxation_volume_Å³": 3.9, "principal_elastic_dipoles_eV": [3.9, 4.6, 4.7]}, "C": {"site": "off-centre in a vacancy of Ni", "other_sites_tried_eV_above_it": {"in place of Si": 0.79, "between the sites": 0.66}, "neighbours_Å": "3 Si at 1.89, 1 Ni at 2.00, 1 Si at 2.09", "off_its_site_Å": 0.91, "Bader_charge": -2.54, "relaxation_volume_Å³": 1.5, "principal_elastic_dipoles_eV": [-6.4, -0.8, 10.6]}}, "pairs": [{"distance_Å": 1.97, "binding_energy_eV": {"r²SCAN": -0.053, "PBEsol": -0.056, "RPBE": -0.036}, "of_which_the_corrections_eV": {"for_images": -0.002, "to_the_densest_mesh": -0.001}, "r²SCAN": {"their_sites'_distance_Å": 2.26, "shared_neighbours": 0, "change_in_relaxation_volume_Å³": 0.2, "host's_largest_move_Å": 0.19, "As": {"neighbours_Å": "2 Ni at 2.28", "off_its_site_Å": 0.65, "Bader_charge": 0.26}, "C": {"neighbours_Å": "2 Si at 1.88, 1 Ni at 2.01, 1 Si at 2.07", "off_its_site_Å": 0.96, "Bader_charge": -2.15}}}, {"distance_Å": 3.09, "binding_energy_eV": {"r²SCAN": 0.263, "PBEsol": 0.254, "RPBE": 0.237}, "of_which_the_corrections_eV": {"for_images": -0.002, "to_the_densest_mesh": 0.0}, "r²SCAN": {"their_sites'_distance_Å": 2.39, "shared_neighbours": 0, "change_in_relaxation_volume_Å³": -0.8, "host's_largest_move_Å": 0.57, "As": {"neighbours_Å": "1 Ni at 2.30, 1 Ni at 2.34, 1 Ni at 2.35, 1 Ni at 2.39, 1 Ni at 2.40", "off_its_site_Å": 0.03, "Bader_charge": -0.09}, "C": {"neighbours_Å": "1 Si at 1.89, 2 Si at 1.90, 1 Ni at 2.00, 1 Si at 2.11", "off_its_site_Å": 0.91, "Bader_charge": -2.51}}}, {"distance_Å": 3.41, "binding_energy_eV": {"r²SCAN": 0.135, "PBEsol": 0.103, "RPBE": 0.107}, "of_which_the_corrections_eV": {"for_images": 0.007, "to_the_densest_mesh": -0.004}, "r²SCAN": {"their_sites'_distance_Å": 3.93, "shared_neighbours": 1, "change_in_relaxation_volume_Å³": 0.0, "host's_largest_move_Å": 0.69, "As": {"neighbours_Å": "1 Ni at 2.29, 1 Ni at 2.32, 1 Ni at 2.34, 1 Ni at 2.36, 1 Ni at 2.41, 1 Ni at 2.42", "off_its_site_Å": 0.04, "Bader_charge": -0.11}, "C": {"neighbours_Å": "2 Si at 1.89, 1 Si at 1.90, 1 Ni at 2.01, 1 Si at 2.10", "off_its_site_Å": 0.92, "Bader_charge": -2.53}}}, {"distance_Å": 4.22, "binding_energy_eV": {"r²SCAN": -0.083, "PBEsol": -0.064, "RPBE": -0.064}, "of_which_the_corrections_eV": {"for_images": -0.006, "to_the_densest_mesh": 0.0}, "r²SCAN": {"their_sites'_distance_Å": 3.48, "shared_neighbours": 0, "change_in_relaxation_volume_Å³": -0.1, "host's_largest_move_Å": 0.53, "As": {"neighbours_Å": "1 Ni at 2.31, 2 Ni at 2.35, 2 Ni at 2.41, 1 Ni at 2.42", "off_its_site_Å": 0.05, "Bader_charge": -0.11}, "C": {"neighbours_Å": "3 Si at 1.89, 1 Ni at 1.99, 1 Si at 2.08", "off_its_site_Å": 0.92, "Bader_charge": -2.53}}}], "greatest_binding_energy_of_these_eV": {"r²SCAN": 0.263, "PBEsol": 0.254, "RPBE": 0.237}, "the_methods'_agreement": {"the_closest_form": "repels in r²SCAN, PBEsol and RPBE", "each_method's_lowest_form": "attracts in r²SCAN, PBEsol and RPBE", "methods_that_prefer_another_form_than_r²SCAN's_by_over_0.02_eV": "none"}, "pairing_constant": {"about": "The number of pairs over the product of the lone guests' numbers, all three counted per host atom, in a dilute solution at equilibrium. It's summed over the listed forms that bind, each by its number of orientations, and has no vibrational or magnetic entropy, so it's good only to an order of magnitude at best. It's less sure where a lone guest rattles on its site, as F does in Cu, whose 24 orientations could as well count as one. The guests may not move fast enough to reach it.", "log10_at_100_°C": {"r²SCAN": 4.2, "PBEsol": 4.0, "RPBE": 3.8}, "log10_at_400_°C": {"r²SCAN": 2.6, "PBEsol": 2.5, "RPBE": 2.4}}, "atoms_near_r²SCAN's_lowest_pair_Å": "As 0.00 0.00 0.00; C 2.32 1.69 1.14; Si 2.63 -0.01 1.91; Si 2.74 1.71 -0.71; Si 2.61 3.41 1.89; Ni 4.30 1.71 1.38; Si 0.81 1.71 2.61; Ni 1.64 -0.10 -1.60; Ni -0.98 1.72 1.24; Ni -1.00 -1.68 1.30; Ni -0.89 0.02 -2.21; Ni 1.62 -1.65 0.62; Si -1.86 -1.66 -0.91; Si -1.87 1.73 -0.95; Si -0.03 3.42 -0.01; Si -2.60 0.03 1.90; Si -0.01 -3.31 -0.01; Si 0.74 1.71 -2.74; Si 0.72 -1.64 2.81; Ni 1.62 3.51 -1.57; Ni 1.69 0.06 4.03; Ni 1.69 3.35 4.02", "doubts": ["Some of these results are doubtful; see the notes after them."], "notes_on_the_results": {"doubts": ["Alone, C is in effect an interstitial bound to a vacancy, so part of a binding may be to the vacancy.", "r²SCAN's binding energy is still -0.08 eV in the farthest form, so further shells, and the guests' periodic images, may matter too."]}, "run_times": ["a reference's energy against its size, by r²SCAN in VASP, 3 runs (4 to 8 atoms): 200 to 847 s each on 32 vCPUs (AMD EPYC).", "a reference's energy against its size, by PBEsol in VASP (8 atoms): 581 s on 32 vCPUs (AMD EPYC).", "a reference's energy against its size, by RPBE in VASP (8 atoms): 678 s on 32 vCPUs (AMD EPYC).", "a relaxation by r²SCAN at the quick settings, in VASP, 23 runs (96 to 97 atoms): 2,507 to 17,370 s each on 32 vCPUs (AMD EPYC, Intel Xeon).", "the strained host, for its stiffness, by r²SCAN in VASP, 6 runs (8 atoms): 1,081 to 1,292 s each on 32 vCPUs (AMD EPYC).", "tests of the perfect cell for a distortion and a moment, by r²SCAN in VASP (96 atoms): 10,578 s on 32 vCPUs (AMD EPYC).", "a single point by r²SCAN at the final settings, and on a denser mesh with its density held, in VASP, 11 runs (96 to 97 atoms): 3,361 to 16,811 s each on 32 vCPUs (AMD EPYC, Intel Xeon).", "a search with the learned potential PET-MAD, 11 runs: 27 to 203 s each on 8 vCPUs (AMD EPYC, Intel Xeon).", "a single point by PBEsol at the final settings, in VASP, 7 runs (96 atoms): 637 to 2,403 s each on 32 vCPUs (AMD EPYC, Intel Xeon).", "a single point by RPBE at the final settings, in VASP, 7 runs (96 atoms): 925 to 2,562 s each on 32 vCPUs (AMD EPYC, Intel Xeon)."]}